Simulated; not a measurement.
{"property": "segregation of a dopant, solute or vacancy to a planar fault", "host": "GaN", "host_structure": "wurtzite", "fault": "prismatic stacking fault on (1 1 -2 0), with a shift of 1/2[1 -1 0 1]", "guest": "Sc on a site of Ga, neutral", "series": ["Guests on sites of Ga at the prismatic stacking fault on (1 1 -2 0), with a shift of 1/2[1 -1 0 1] in wurtzite GaN"], "definition": "A segregation energy is that of the cell with the guest at a site, less that with it at the reference, 12.0 Å from the fault's middle. A negative one means that the fault binds the guest. The record is for this charge alone, which needn't be the stable one.", "method": "r²SCAN, with plane waves and PAW, in a fixed periodic cell of 240 sites, in which the faults lie 24 Å apart and the guest 10.4 Å from its images. The learned potential PET-MAD, which knows no charge, relaxed 24 starts, with the guest or its neighbours pushed off each site. r²SCAN relaxed every atom, from each ideal site, shaken and without symmetry. The plane waves faded out smoothly about a cutoff of 510 eV, with Gaussian smearing of 0.01 eV, and energies are taken to zero width. The k-mesh was 2×2×1, shifted off Γ. The DFT code's search for lower electronic states ran on each final structure, and included magnetic ones. HSE06 and PBEsol repeated the main sites as single points on r²SCAN's structures, at 480 and 480 eV. The structures were scaled by 1.000 for PBEsol, which brings the pure host to that functional's own volume. There is no spin–orbit coupling, and no vibration or temperature. Neighbours are listed out to 2.37 Å, or to 1.22 times the nearest one's distance if that is more.", "known_errors": "No segregation energy has been checked against a measurement. Wider or longer cells moved ten guests' energies by 0.003 eV (3%) on average, and at most by 0.019. A search with about three times the starts, and harder shakes, changed one of 32 cases drawn at random by over 0.01 eV: an interstitial H, by 0.08. None of those guests had a lone pair.", "segregation_energy_on_the_site_nearest_the_fault's_middle_eV": {"r2SCAN": -0.181, "HSE06": -0.165, "PBEsol": -0.173}, "agreement": "The methods agree on the sign. They span 0.016, or 9% of their mean size.", "sites": [{"height_ang": 0.92, "segregation_energy_eV": {"r2SCAN": -0.181, "HSE06": -0.165, "PBEsol": -0.173}, "r2SCAN": {"without_the_guest": {"neighbours_ang": "1 N at 1.914, 1 N at 1.942, 1 N at 1.960, 1 N at 2.017", "bader_charge_e": 1.65}, "neighbours_ang": "1 N at 2.051, 2 N at 2.061, 1 N at 2.128", "move_off_the_site_ang": 0.09, "bader_charge_e": 1.9, "gap_on_a_mesh_that_misses_the_band_edges_eV": 3.19}}, {"height_ang": 2.47, "segregation_energy_eV": {"r2SCAN": 0.096, "HSE06": 0.094, "PBEsol": 0.084}, "r2SCAN": {"without_the_guest": {"neighbours_ang": "1 N at 1.902, 1 N at 1.936, 1 N at 1.945, 1 N at 1.954", "bader_charge_e": 1.68}, "neighbours_ang": "1 N at 2.004, 1 N at 2.050, 2 N at 2.066", "move_off_the_site_ang": 0.04, "bader_charge_e": 1.9, "gap_on_a_mesh_that_misses_the_band_edges_eV": 3.2}}, {"height_ang": 4.07, "segregation_energy_eV": {"r2SCAN": -0.005}, "r2SCAN": {"without_the_guest": {"neighbours_ang": "2 N at 1.945, 2 N at 1.950", "bader_charge_e": 1.67}, "neighbours_ang": "2 N at 2.055, 1 N at 2.061, 1 N at 2.071", "move_off_the_site_ang": 0.04, "bader_charge_e": 1.9, "gap_on_a_mesh_that_misses_the_band_edges_eV": 3.2}}, {"height_ang": 5.66, "segregation_energy_eV": {"r2SCAN": 0.005}, "r2SCAN": {"without_the_guest": {"neighbours_ang": "3 N at 1.945, 1 N at 1.954", "bader_charge_e": 1.67}, "neighbours_ang": "3 N at 2.056, 1 N at 2.073", "move_off_the_site_ang": 0.04, "bader_charge_e": 1.9, "gap_on_a_mesh_that_misses_the_band_edges_eV": 3.2}}, {"height_ang": -10.44, "segregation_energy_eV": {"r2SCAN": -0.001}, "r2SCAN": {"without_the_guest": {"neighbours_ang": "3 N at 1.946, 1 N at 1.953", "bader_charge_e": 1.67}, "neighbours_ang": "3 N at 2.057, 1 N at 2.073", "move_off_the_site_ang": 0.04, "bader_charge_e": 1.9, "gap_on_a_mesh_that_misses_the_band_edges_eV": 3.19}}, {"height_ang": 12.03, "role": "the reference", "stands_at_eV": 0.0, "r2SCAN": {"without_the_guest": {"neighbours_ang": "3 N at 1.946, 1 N at 1.953", "bader_charge_e": 1.67}, "neighbours_ang": "3 N at 2.056, 1 N at 2.073", "move_off_the_site_ang": 0.04, "bader_charge_e": 1.9, "gap_on_a_mesh_that_misses_the_band_edges_eV": 3.19}}], "relaxation_volume_at_the_reference_from_the_cell's_pressure_r2SCAN_ang3": 5.7, "clean_fault_r2SCAN": {"energy_mJ_per_m2": 1021, "expansion_along_the_normal_ang": 0.185, "volume_for_each_site_ang3": 11.47}, "perfect_crystal_r2SCAN": {"space_group": "P6_3mc (186)", "unstrained_cell_to_which_the_indices_refer": {"a_ang": 3.184, "b_ang": 3.184, "c_ang": 5.184, "alpha": 90.0, "beta": 90.0, "gamma": 120.0}, "bulk_modulus_at_fixed_shape_and_sites_GPa": 197, "unstrained_gap_eV": 2.37}, "structures_r2SCAN": {"about": "The atoms are those nearest the guest, in Å from it, with z along the fault's normal.", "cell_ang": [[10.369, 0.0, 0.0], [0.0, 11.029, 0.0], [-2.592, 0.0, 24.063]], "at_a_height_of_0.92_ang": ["Sc 0.000 0.000 0.000", "N 0.634 0.895 1.733", "N -2.061 -0.026 0.016", "N 0.634 -0.075 -1.961", "N 0.608 -2.039 -0.014", "Ga -0.055 -1.955 -1.858", "Ga -0.055 2.679 1.626", "Ga 2.553 0.867 1.616", "N 3.144 -0.026 0.016", "Ga 2.557 -0.096 -1.878", "Ga 2.542 -1.960 0.010", "Ga -2.673 0.854 1.583", "Ga -0.061 -0.086 3.223", "Ga -2.667 -0.075 -1.845", "Ga -0.061 -2.866 1.564", "Ga -2.664 -1.934 0.020", "N -2.002 -1.980 -1.832", "Ga -0.056 0.837 -3.448", "N 0.592 3.500 0.021"], "at_the_reference": ["Sc 0.000 0.000 0.000", "N 0.630 0.975 1.697", "N 0.630 0.975 -1.697", "N 0.631 -1.957 0.000", "N -2.073 0.000 0.000", "N 3.153 0.000 0.000", "Ga 2.568 -1.872 0.000", "Ga 2.567 0.935 1.623", "Ga 2.567 0.935 -1.623", "Ga -0.041 2.781 -1.620", "Ga -0.041 2.781 1.620", "Ga -0.041 -2.791 -1.605", "Ga -0.041 -2.791 1.604", "Ga -0.041 0.007 -3.224", "Ga -0.041 0.007 3.224", "Ga -2.657 0.922 1.600", "Ga -2.657 0.922 -1.601", "Ga -2.657 -1.846 0.000"]}, "run_times": ["r²SCAN relaxation of the perfect crystal, in the DFT code (4 atoms): 12 s on 8 vCPUs (AMD EPYC).", "a search of a boundary's structures on the learned potential PET-MAD (60 atoms): 46 s on 16 vCPUs (AMD EPYC).", "r²SCAN relaxation of a fault, with single points of it and of the perfect crystal, in the DFT code (60 atoms): 368 s on 16 vCPUs (AMD EPYC).", "a search of a guest's sites and forms on the learned potential PET-MAD (240 atoms): 112 s on 16 vCPUs (AMD EPYC).", "r²SCAN runs of the wide cell without a guest, in the DFT code, 2 runs (240 atoms): 50 to 142 s each on 16 vCPUs (AMD EPYC, Intel Xeon).", "r²SCAN relaxation and single point of a guest at one site, in the DFT code, 6 runs (240 atoms): 404 to 906 s each on 16 vCPUs (AMD EPYC, Intel Xeon).", "HSE06 single points on r²SCAN's structures, in the DFT code (240 atoms): 4,318 s on 32 vCPUs (AMD EPYC 9755).", "PBEsol search for the perfect crystal's volume, in the DFT code (4 atoms): 4 s on 8 vCPUs (AMD EPYC).", "PBEsol single points on r²SCAN's structures, in the DFT code, 3 runs (240 atoms): 189 to 218 s each on 16 vCPUs (AMD EPYC, Intel Xeon)."]}